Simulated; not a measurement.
{"formula": "Ca3Y3Pd4", "space_group": "Amm2", "property": "orbital make-up of the electronic states", "method": {"name": "r²SCAN, with Löwdin's projections of the states", "program": "our DFT code", "known_error": "In our tests on 61 crystals, our DFT code and VASP agreed within 0.05 eV on a centre and 1 point on a share nine times in ten, but another choice of orbitals often changes a share by 10 to 60% of itself, and typically moves a centre by 0.1 eV, or by 0.3 for an early metal's d and 0.7 for a metal's p."}, "notes": ["Our DFT code projects the states on free atoms' orbitals, made orthogonal by Löwdin's method, and our own script averages over energy, so counts and shares are approximate.", "A shell's centre is the mean energy of the middle 80% of its filled states, over all its element's atoms, and its marks are the means around their 10% and 90% points. Its count includes its share of the bonds, so a formally empty shell has one too.", "Energies are from the Fermi level, and states are counted down to −12 eV, or −17 for Y 4d. A shell may have gaps between its marks, so its centre is a mean and needn't be a level. Weight in a distant band can pull a mark far out, and the centre too.", "Densities of states are of both spins, and are converged to about 5%, except beside narrow peaks and in dips. Those at the Fermi level are averaged over about 0.1 eV, so beside a steep edge they take in its tail.", "The rest of the states lies in shells that aren't named, such as most elements' outer s, or in no orbital, as between the atoms. Most metals' empty p shells aren't projected on, so their neighbours' counts and shares take in part of that weight.", "The empty d shell of Ca is projected on for the shares, and not for the counts.", "The d shells of Ca and Y are wide enough to take in part of the neighbours' states, so their weight in the filled states and at the Fermi level can be too high."], "structure": {"cell": {"a": 3.972, "b": 10.973, "c": 11.279}, "sites": [["Ca", "2a", 0, 0, 0], ["Ca", "4e", 0.5, 0.2467, 0.0917], ["Y", "2a", 0, 0, 0.6834], ["Y", "4d", 0, 0.1597, 0.3432], ["Pd", "2b", 0.5, 0, 0.2208], ["Pd", "2b", 0.5, 0, 0.4788], ["Pd", "4e", 0.5, 0.1358, 0.8338]], "relaxed_in": "r²SCAN", "starting_structure": "a guess, made by putting other elements into a known structure and scaling its cell"}, "values": {"filled_shells": {"Y 4d": {"electrons_per_atom": 2.0, "centre_eV": -2.11, "lower_mark_eV": -3.9, "upper_mark_eV": -0.3}, "Pd 4d": {"electrons_per_atom": 9.5, "centre_eV": -3.34, "lower_mark_eV": -4.0, "upper_mark_eV": -2.6}}, "states_at_the_fermi_level_per_eV_per_atom": 0.68, "mean_states_per_eV_per_atom_in_ranges_from_the_fermi_level": {"−1.5 to 0 eV": 0.44, "−0.3 to 0 eV": 0.43, "0 to 0.3 eV": 0.87, "0 to 1.5 eV": 1.0}, "shares_at_the_fermi_level_percent": {"Y 4d": 43, "Ca 3d": 21, "Pd 4d": 7, "the rest": 29}, "states_at_the_fermi_level_per_eV_per_atom_of_its_element": {"Ca 3d": 0.47, "Y 4d": 0.97, "Pd 4d": 0.11}}, "ground_state": {"method": "r²SCAN", "program": "our DFT code", "energy_above_hull_meV_per_atom": 48, "magnetic_order": "none"}, "notes_on_the_results": {"notes": ["Within 1.5 eV of the Fermi level the density of states, per eV and atom and averaged over about 0.1 eV, is highest (1.37) at +0.80 eV. Within 1.5 eV of the Fermi level it is lowest (0.26) at −0.65 eV."]}, "run_times": {"this_property": ["Our DFT code, r²SCAN single point with density of states, 2 runs (10 atoms, 225 k-points, 1,377-point k-mesh for the density of states): 91 s to 2.2 min each on 16 vCPUs (Intel Xeon).", "Of these, the runs added for the analysis of the shells (methods run: r²SCAN) used 35 vCPU-minutes.", "Of these, the runs added for the analysis of the Fermi level (methods run: r²SCAN) used 24 vCPU-minutes.", "A calculation may also rest on runs that weren't added for it."]}}